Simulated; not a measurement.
{"series": "Selective deposition: LaCp₃ [tris(cyclopentadienyl)lanthanum] on a layer of each inhibitor on bare TiN(100)", "what_changes": "the inhibitor", "about": "These values are gathered from the members' own records, and the series may have further members that aren't given here. A pair of members is compared in the methods that have both. The methods disagree on it if two put it in opposite orders, each by more than any stated margin, and it's otherwise too close to tell if one is within that margin. Signs are counted likewise. A percentage is null where the mean size is within the margin. Agreement between methods doesn't show that they're right.", "quantities": [{"quantity": "the whole precursor's adsorption energy on the full layer, in eV", "methods_and_checks": ["Plane-wave PAW DFT on slabs in the DFT code. Learned potentials proposed the structures, r²SCAN+rVV10 converged them, and any other method is a single point on those. Energies have no zero-point terms. Each member has the fastest of its searched reactions, by transition-state theory at 250 °C and 10 Pa, so the sort can change along the series. A product can fall back until its by-product leaves, or until a further step uses it up, which is assumed to take a second. An H atom that splits off an arriving molecule on a metal is assumed not to return. The layer is one packing in a small periodic cell, on an ideal slab, and a missing molecule repeats in every cell. A real layer has a range of gaps, and boundaries and dirt, and can spread aside to make room. A co-reactant can also change it, as by hydrolysing a silane's remaining ligands. So these numbers don't say whether a real film grows. No barrier in a layer has been checked against a measurement. Forty cases on layers were searched again, from another seed and with twice the effort. In r²SCAN+rVV10, 76 bound states moved by 0.06 eV on average (5% of the binding), and three were lower by 0.2 to 0.9 eV. 126 reactions' tops moved by 0.15 eV (13% of their mean distance from the gas's level): 12 were lower by 0.2 to 1.3 eV, and 14 higher by 0.2 to 1.0. So the fastest rate at 250 °C moved over a hundredfold on 17 of 75 faces. Both searches share their potentials and their rules for sites, and can miss the same path. These are calculated steps on ideal slabs, and no forecast of whether or where a film grows, even where the methods agree. A rule that we built on such steps called 22 of 50 published cases of selective deposition rightly (44%), where always saying “no selectivity” gets 25."], "members": [{"member": "aniline", "r²SCAN+rVV10": -0.82, "rev-vdW-DF2": -0.7, "optB88-vdW": -0.99}]}, {"quantity": "the energy of the fastest reaction's top on the full layer, from the reactants, in eV"}, {"quantity": "the whole precursor's adsorption energy on the layer with one molecule missing, in eV", "methods_and_checks": ["Plane-wave PAW DFT on slabs in the DFT code. Learned potentials proposed the structures, r²SCAN+rVV10 converged them, and any other method is a single point on those. Energies have no zero-point terms. Each member has the fastest of its searched reactions, by transition-state theory at 250 °C and 10 Pa, so the sort can change along the series. A product can fall back until its by-product leaves, or until a further step uses it up, which is assumed to take a second. An H atom that splits off an arriving molecule on a metal is assumed not to return. The layer is one packing in a small periodic cell, on an ideal slab, and a missing molecule repeats in every cell. A real layer has a range of gaps, and boundaries and dirt, and can spread aside to make room. A co-reactant can also change it, as by hydrolysing a silane's remaining ligands. So these numbers don't say whether a real film grows. No barrier in a layer has been checked against a measurement. Forty cases on layers were searched again, from another seed and with twice the effort. In r²SCAN+rVV10, 76 bound states moved by 0.06 eV on average (5% of the binding), and three were lower by 0.2 to 0.9 eV. 126 reactions' tops moved by 0.15 eV (13% of their mean distance from the gas's level): 12 were lower by 0.2 to 1.3 eV, and 14 higher by 0.2 to 1.0. So the fastest rate at 250 °C moved over a hundredfold on 17 of 75 faces. Both searches share their potentials and their rules for sites, and can miss the same path. These are calculated steps on ideal slabs, and no forecast of whether or where a film grows, even where the methods agree. A rule that we built on such steps called 22 of 50 published cases of selective deposition rightly (44%), where always saying “no selectivity” gets 25."], "members": [{"member": "aniline", "r²SCAN+rVV10": -0.96, "rev-vdW-DF2": -0.85, "optB88-vdW": -1.21}]}, {"quantity": "the energy of the fastest reaction's top on the layer with one molecule missing, from the reactants, in eV"}]}